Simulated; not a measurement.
{"series": "Solutes and the host's own atoms diffusing along the Σ11 (332)[1-10] symmetric tilt boundary of Ta (bcc)", "what_changes": "the moving element", "about": "These values are gathered from the members' own records, and the series may have further members that aren't given here. A pair of members is compared in the methods that have both. The methods disagree on it if two put it in opposite orders, each by more than any stated margin, and it's otherwise too close to tell if one is within that margin. Signs are counted likewise. A percentage is null where the mean size is within the margin. Agreement between methods doesn't show that they're right.", "quantities": [{"quantity": "activation energy in the easiest direction, in eV", "methods_and_checks": ["r²SCAN forms and saddles in the DFT code, from a learned potential's search, with the other methods as single points on those structures, scaled to their own lattices. They're at 0 K, with one defect in a small periodic cell. Each activation energy counts from the lowest state in its own cell, so a boundary that binds the mover can have a higher one than the crystal and still carry more. H, B, C, N and O were made to travel only as interstitials. This sort missed its lab check, of activation energies in metals. Differences between guests in one metal were off by 0.41 eV, or 148% of their measured size. Differences between metals' self-diffusion were off by 0.50 eV, or 54% of their measured size. Most guests' measurements are of the triple product, which includes segregation, and were compared with the route's top over the guest in the perfect crystal. The median of three of our higher-energy boundaries stood for a polycrystal. Each was taken in its easiest direction, though a real polycrystal needs the harder ones too."], "members": [{"member": "N", "r²SCAN": 2.11, "PBEsol": 2.0, "RPBE": 1.92}, {"member": "O", "r²SCAN": 1.6, "PBEsol": 1.65, "RPBE": 1.48}, {"member": "Cu", "r²SCAN": 2.55, "PBEsol": 2.58, "RPBE": 2.39}, {"member": "Ta's own atoms", "r²SCAN": 2.28, "PBEsol": 2.2, "RPBE": 2.05}], "agreement": {"margin": 0.05, "all methods": {"on_each_member's_sign": {"agree": 4, "disagree": 0}, "on_each_pair's_order": {"agree": 6, "disagree": 0}}, "PBEsol against r²SCAN": {"on_each_member's_sign": {"agree": 4, "disagree": 0}, "on_each_pair's_order": {"agree": 6, "disagree": 0}, "mean_difference": -0.0275, "mean_absolute_difference_as_percent_of_the_mean_size": 3.2, "mean_absolute_difference_in_changes_between_members_as_percent_of_their_mean_size": 19.5}, "RPBE against r²SCAN": {"on_each_member's_sign": {"agree": 4, "disagree": 0}, "on_each_pair's_order": {"agree": 6, "disagree": 0}, "mean_difference": -0.175, "mean_absolute_difference_as_percent_of_the_mean_size": 8.2, "mean_absolute_difference_in_changes_between_members_as_percent_of_their_mean_size": 11.9}}}, {"quantity": "segregation energy of the lowest state, in eV (negative where it's bound)", "methods_and_checks": ["r²SCAN forms and saddles in the DFT code, from a learned potential's search, with the other methods as single points on those structures, scaled to their own lattices. They're at 0 K, with one defect in a small periodic cell. Each activation energy counts from the lowest state in its own cell, so a boundary that binds the mover can have a higher one than the crystal and still carry more. H, B, C, N and O were made to travel only as interstitials. This sort missed its lab check, of activation energies in metals. Differences between guests in one metal were off by 0.41 eV, or 148% of their measured size. Differences between metals' self-diffusion were off by 0.50 eV, or 54% of their measured size. Most guests' measurements are of the triple product, which includes segregation, and were compared with the route's top over the guest in the perfect crystal. The median of three of our higher-energy boundaries stood for a polycrystal. Each was taken in its easiest direction, though a real polycrystal needs the harder ones too."], "members": [{"member": "N", "r²SCAN": -0.49, "PBEsol": -0.55, "RPBE": -0.51}, {"member": "O", "r²SCAN": -0.29, "PBEsol": -0.39, "RPBE": -0.4}, {"member": "Cu", "r²SCAN": -0.93, "PBEsol": -0.95, "RPBE": -0.84}], "agreement": {"margin": 0.05, "all methods": {"on_each_member's_sign": {"agree": 3, "disagree": 0}, "on_each_pair's_order": {"agree": 3, "disagree": 0}}, "PBEsol against r²SCAN": {"on_each_member's_sign": {"agree": 3, "disagree": 0}, "on_each_pair's_order": {"agree": 3, "disagree": 0}, "mean_difference": -0.06, "mean_absolute_difference_as_percent_of_the_mean_size": 10.5, "mean_absolute_difference_in_changes_between_members_as_percent_of_their_mean_size": 12.5}, "RPBE against r²SCAN": {"on_each_member's_sign": {"agree": 3, "disagree": 0}, "on_each_pair's_order": {"agree": 3, "disagree": 0}, "mean_difference": -0.0133, "mean_absolute_difference_as_percent_of_the_mean_size": 12.9, "mean_absolute_difference_in_changes_between_members_as_percent_of_their_mean_size": 31.3}}}, {"quantity": "activation energy in the easiest direction less the perfect crystal's, in eV", "methods_and_checks": ["r²SCAN forms and saddles in the DFT code, from a learned potential's search, with the other methods as single points on those structures, scaled to their own lattices. They're at 0 K, with one defect in a small periodic cell. Each activation energy counts from the lowest state in its own cell, so a boundary that binds the mover can have a higher one than the crystal and still carry more. H, B, C, N and O were made to travel only as interstitials. This sort missed its lab check, of activation energies in metals. Differences between guests in one metal were off by 0.41 eV, or 148% of their measured size. Differences between metals' self-diffusion were off by 0.50 eV, or 54% of their measured size. Most guests' measurements are of the triple product, which includes segregation, and were compared with the route's top over the guest in the perfect crystal. The median of three of our higher-energy boundaries stood for a polycrystal. Each was taken in its easiest direction, though a real polycrystal needs the harder ones too."], "members": [{"member": "N", "r²SCAN": 0.57, "PBEsol": 0.45, "RPBE": 0.53}, {"member": "O", "r²SCAN": 0.53, "PBEsol": 0.61, "RPBE": 0.59}, {"member": "Cu", "r²SCAN": -0.3, "PBEsol": -0.55, "RPBE": -0.56}, {"member": "Ta's own atoms", "r²SCAN": -1.62, "PBEsol": -1.64, "RPBE": -1.53}], "agreement": {"margin": 0.05, "all methods": {"on_each_member's_sign": {"agree": 4, "disagree": 0}, "on_each_pair's_order": {"agree": 5, "disagree": 0, "too_close_to_tell": 1}}, "PBEsol against r²SCAN": {"on_each_member's_sign": {"agree": 4, "disagree": 0}, "on_each_pair's_order": {"agree": 5, "disagree": 0, "too_close_to_tell": 1}, "mean_difference": -0.0775, "mean_absolute_difference_as_percent_of_the_mean_size": 15.6, "mean_absolute_difference_in_changes_between_members_as_percent_of_their_mean_size": 14.7}, "RPBE against r²SCAN": {"on_each_member's_sign": {"agree": 4, "disagree": 0}, "on_each_pair's_order": {"agree": 5, "disagree": 0, "too_close_to_tell": 1}, "mean_difference": -0.0375, "mean_absolute_difference_as_percent_of_the_mean_size": 14.9, "mean_absolute_difference_in_changes_between_members_as_percent_of_their_mean_size": 15.5}}}, {"quantity": "activation energy of that mover's dilute flux in the easiest direction less the perfect crystal's, in eV (with the segregation energy counted)", "methods_and_checks": ["r²SCAN forms and saddles in the DFT code, from a learned potential's search, with the other methods as single points on those structures, scaled to their own lattices. They're at 0 K, with one defect in a small periodic cell. Each activation energy counts from the lowest state in its own cell, so a boundary that binds the mover can have a higher one than the crystal and still carry more. H, B, C, N and O were made to travel only as interstitials. This sort missed its lab check, of activation energies in metals. Differences between guests in one metal were off by 0.41 eV, or 148% of their measured size. Differences between metals' self-diffusion were off by 0.50 eV, or 54% of their measured size. Most guests' measurements are of the triple product, which includes segregation, and were compared with the route's top over the guest in the perfect crystal. The median of three of our higher-energy boundaries stood for a polycrystal. Each was taken in its easiest direction, though a real polycrystal needs the harder ones too."], "members": [{"member": "N", "r²SCAN": 0.08, "PBEsol": -0.1, "RPBE": 0.01}, {"member": "O", "r²SCAN": 0.24, "PBEsol": 0.22, "RPBE": 0.19}, {"member": "Cu", "r²SCAN": -1.23, "PBEsol": -1.5, "RPBE": -1.41}], "agreement": {"margin": 0.05, "all methods": {"on_each_member's_sign": {"agree": 2, "disagree": 1}, "on_each_pair's_order": {"agree": 3, "disagree": 0}}, "PBEsol against r²SCAN": {"on_each_member's_sign": {"agree": 2, "disagree": 1}, "on_each_pair's_order": {"agree": 3, "disagree": 0}, "mean_difference": -0.157, "mean_absolute_difference_as_percent_of_the_mean_size": 30.3, "mean_absolute_difference_in_changes_between_members_as_percent_of_their_mean_size": 17.0}, "RPBE against r²SCAN": {"on_each_member's_sign": {"agree": 2, "disagree": 0, "too_close_to_tell": 1}, "on_each_pair's_order": {"agree": 3, "disagree": 0}, "mean_difference": -0.1, "mean_absolute_difference_as_percent_of_the_mean_size": 19.4, "mean_absolute_difference_in_changes_between_members_as_percent_of_their_mean_size": 8.8}}}]}